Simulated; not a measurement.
{"formula": "Pd6InO8", "space_group": "Fm-3m", "property": "plasma frequency and Fermi velocity", "method": {"name": "r²SCAN", "program": "The DFT code and BoltzTraP2 26.3.1", "known_error": "In our tests on 28 metals, its plasma frequencies missed the measured ones by 13% in the median and were mostly too high, most of all in the magnets Fe and FeSn, at 1.7 and 2.6 times the measured."}, "notes": ["BoltzTraP2 interpolated the bands from 104 irreducible k-points. The sums over the Fermi surface are at 300 K, without spin–orbit coupling. The plasma frequency is Drude's, unscreened. All electrons are taken to have one mean free path λ, which isn't calculated. Correlations that make electrons heavier are left out."], "structure": {"cell": {"a": 9.519}, "sites": [["Pd", "24d", 0, 0.25, 0.25], ["In", "4a", 0, 0, 0], ["O", "32f", 0.1383, 0.1383, 0.1383]], "relaxed_in": "r²SCAN", "starting_structure": "a guess, made by putting other elements into another crystal's structure, and relaxing or resizing it with learned potentials"}, "values": {"plasma_frequency_eV": 1.58, "rms_fermi_velocity_1e5_m_per_s": 1.75, "resistivity_times_mean_free_path_1e-16_ohm_m2": 35.7}, "ground_state": {"method": "r²SCAN", "program": "dft", "energy_above_hull_meV_per_atom": 0, "magnetic_order": "none"}, "notes_on_the_results": {"notes": ["On their own k-mesh, these sums have 0.45 states per eV and atom at the Fermi level.", "The remaining notes are on the crystal's structure and ground state.", "The ground state's Fermi level lies about 0.3 eV below a gap of about 1.2 eV, with 1 hole between them for every 15 atoms."]}, "run_times": {"this_property": ["r²SCAN single point with band energies, 2 runs (15 atoms, 6×6×6 k-mesh): 11 s (bands at 20 k-points) and 17 s (bands at 45 k-points) on 4 vCPUs (AMD EPYC).", "r²SCAN single point with band energies, 3 runs (15 atoms, 6×6×6 k-mesh): from 10 s (bands at 104 k-points) to 29 s (bands at 320 k-points) on 16 vCPUs (AMD EPYC), summing to 64 s.", "BoltzTraP2, band interpolation and Boltzmann transport, 3 runs (15 atoms, 6 bands): from 3 s (20 irreducible k-points) to 4 s (104 irreducible k-points) on 4 vCPUs (AMD EPYC), summing to 11 s.", "Together these used 20 vCPU-minutes."]}}